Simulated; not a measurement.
{"formula": "LaGdS2", "space_group": "R-3m", "property": "magnetic ground state among collinear orders", "method": {"name": "r²SCAN", "program": "dft", "known_error": "On compounds whose moments are Gd's in our tests, it told rightly whether a magnet has a net moment or is an antiferromagnet in 74 of 88, and gave a net moment to 14 of the 68 antiferromagnets. Its competing phases and elements may have used any of our builds. Put on one zero, their energies agreed within 0.13 meV per atom in nine of ten, but about one magnetic run in fifty ended in another state."}, "notes": ["The moments are spins alone, and a site's is that within a sphere whose radius is about 0.4 of its atom's shortest bond.", "r²SCAN can choose the wrong magnetic order in a metal."], "caution": "Some of these results are doubtful; see the notes after them.", "values": {"magnetic_order": "antiferromagnetic", "kind_of_order_is_decided_in_this_method": true, "net_moment_μB_per_formula_unit": 0.0, "site_moments_μB": {"Gd": [7.01, -7.01]}, "list_of_orders": [{"order": "the ground state's order (spins opposed in 2/3 of the Gd–Gd pairs at 4.04 Å, 2/3 at 7.00 Å and 2/3 at 7.07 Å)", "energy_meV_per_magnetic_atom": -4.8}, {"order": "spins opposed in 2/3 of the Gd–Gd pairs at 4.04 Å, 1/3 at 7.00 Å and 1/3 at 7.07 Å", "energy_meV_per_magnetic_atom": -4.8}, {"order": "spins opposed in 2/3 of the Gd–Gd pairs at 4.04 Å, 2/3 at 7.00 Å and 1/3 at 7.07 Å", "energy_meV_per_magnetic_atom": -1.7}, {"order": "spins opposed in 2/3 of the Gd–Gd pairs at 4.04 Å, 1/3 at 7.00 Å and 2/3 at 7.07 Å", "energy_meV_per_magnetic_atom": -1.3}, {"order": "parallel spins", "energy_meV_per_magnetic_atom": 0}]}, "structure": {"cell": {"a": 4.043, "c": 20.035}, "sites": [["La", "3a", 0, 0, 0], ["Gd", "3b", 0, 0, 0.5], ["S", "6c", 0, 0, 0.2442]], "relaxed_in": "r²SCAN", "starting_structure": "a guess, made by putting other elements into another crystal's structure, and relaxing or resizing it with learned potentials"}, "ground_state": {"method": "r²SCAN", "program": "dft", "energy_above_hull_meV_per_atom": 6}, "notes_on_the_results": {"notes": ["By their coarse meshes of k-points, the list's energies can be several meV off.", "Spins are opposed in 2/3 of the Gd–Gd pairs at 4.04 Å. The spins form alternating (012) layers, 3.3 Å apart.", "This is the lowest state found from six collinear starts. The list's distances and energies, per Gd, are from rougher runs with fewer k-points, on the structure relaxed from parallel spins. With the full k-points, and relaxed only where that promised a gain, this state lies 4.3 meV per Gd below parallel spins. Relaxing this order promised next to no gain, so its structure is the one to which the parallel start relaxed. The list leaves out further states, from +13.5 up."]}}